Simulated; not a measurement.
{"series": "Paramagnetic pairs with O on a site of N in orthorhombic Si₂N₂O, at the charge +1", "what_changes": "its partner (a small v is a vacancy)", "about": "These values are gathered from the members' own records, and the series may have further members that aren't given here. A pair of members is compared in the methods that have both. The methods disagree on it if two put it in opposite orders, each by more than any stated margin, and it's otherwise too close to tell if one is within that margin. Signs are counted likewise. A percentage is null where the mean size is within the margin. Agreement between methods doesn't show that they're right.", "quantities": [{"quantity": "the principal hyperfine coupling of ¹⁴N, for the shell and along the axis where it's largest in HSE06, in MHz", "methods_and_checks": ["These are calculated by DFT in VASP, in HSE06, a dielectric-dependent PBE0, r²SCAN and PBEsol, all at HSE06's static structure, with no spin–orbit coupling. Even in the hybrids, a small isotropic part can be off by tens of per cent or more for that reason, as each record's tests on radicals show. Each cell has one k-point. For the same spin density a coupling goes as 1/S. Against measured couplings, HSE06's median error in size was 7% for nuclei other than transition-metal guests' own, which passed our check, and 39% for those, which missed it: d³ and d⁵ ions were too small, and the d⁷ and d⁸ ions of Co, Ni and Cu too large."], "members": [{"member": "Al_Si, S = 1/2", "HSE06": 96.5, "DD-PBE0": 103.0, "r²SCAN": 93.5, "PBEsol": 47.8}, {"member": "B_Si, S = 1/2", "HSE06": 109.0, "DD-PBE0": 115.0, "r²SCAN": 112.0, "PBEsol": 55.0}, {"member": "C_N, S = 1/2", "HSE06": 10.9, "DD-PBE0": 10.9, "r²SCAN": 12.5, "PBEsol": 11.3}, {"member": "F_O, S = 1/2", "note": "never the lowest charge", "HSE06": 27.0, "DD-PBE0": 26.9, "r²SCAN": 27.7, "PBEsol": 27.4}, {"member": "H_i, S = 1/2", "note": "never the lowest charge", "HSE06": 11.0, "DD-PBE0": 11.2, "r²SCAN": 13.2, "PBEsol": 11.3}, {"member": "N_O, S = 1/2", "HSE06": 102.0, "DD-PBE0": 106.0, "r²SCAN": 121.0, "PBEsol": 78.6}, {"member": "v_N, S = 1/2", "note": "never the lowest charge", "HSE06": 19.9, "DD-PBE0": 20.2, "r²SCAN": 22.0, "PBEsol": 18.4}], "agreement": {"margin": 1.0, "all methods": {"on_each_member's_sign": {"agree": 7, "disagree": 0}, "on_each_pair's_order": {"agree": 19, "disagree": 1, "too_close_to_tell": 1}}, "DD-PBE0 against HSE06": {"on_each_member's_sign": {"agree": 7, "disagree": 0}, "on_each_pair's_order": {"agree": 20, "disagree": 0, "too_close_to_tell": 1}, "mean_difference": 2.41, "mean_absolute_difference_as_percent_of_the_mean_size": 4.5, "mean_absolute_difference_in_changes_between_members_as_percent_of_their_mean_size": 6.4}, "r²SCAN against HSE06": {"on_each_member's_sign": {"agree": 7, "disagree": 0}, "on_each_pair's_order": {"agree": 19, "disagree": 1, "too_close_to_tell": 1}, "mean_difference": 3.66, "mean_absolute_difference_as_percent_of_the_mean_size": 8.4, "mean_absolute_difference_in_changes_between_members_as_percent_of_their_mean_size": 12.9}, "PBEsol against HSE06": {"on_each_member's_sign": {"agree": 7, "disagree": 0}, "on_each_pair's_order": {"agree": 19, "disagree": 1, "too_close_to_tell": 1}, "mean_difference": -18.1, "mean_absolute_difference_as_percent_of_the_mean_size": 34.2, "mean_absolute_difference_in_changes_between_members_as_percent_of_their_mean_size": 51.6}}}, {"quantity": "the principal hyperfine coupling of ¹⁷O, for the shell and along the axis where it's largest in HSE06, in MHz", "methods_and_checks": ["These are calculated by DFT in VASP, in HSE06, a dielectric-dependent PBE0, r²SCAN and PBEsol, all at HSE06's static structure, with no spin–orbit coupling. Even in the hybrids, a small isotropic part can be off by tens of per cent or more for that reason, as each record's tests on radicals show. Each cell has one k-point. For the same spin density a coupling goes as 1/S. Against measured couplings, HSE06's median error in size was 7% for nuclei other than transition-metal guests' own, which passed our check, and 39% for those, which missed it: d³ and d⁵ ions were too small, and the d⁷ and d⁸ ions of Co, Ni and Cu too large."], "members": [{"member": "Al_Si, S = 1/2", "HSE06": -21.1, "DD-PBE0": -21.7, "r²SCAN": -20.3, "PBEsol": -14.8}, {"member": "B_Si, S = 1/2", "HSE06": -20.7, "DD-PBE0": -20.4, "r²SCAN": -22.4, "PBEsol": -15.8}, {"member": "C_N, S = 1/2", "HSE06": -24.5, "DD-PBE0": -24.4, "r²SCAN": -26.8, "PBEsol": -24.5}, {"member": "F_O, S = 1/2", "note": "never the lowest charge", "HSE06": -191.0, "DD-PBE0": -191.0, "r²SCAN": -197.0, "PBEsol": -193.0}, {"member": "H_i, S = 1/2", "note": "never the lowest charge", "HSE06": -36.9, "DD-PBE0": -37.1, "r²SCAN": -43.1, "PBEsol": -38.3}, {"member": "N_O, S = 1/2", "HSE06": 3.42, "DD-PBE0": 3.46, "r²SCAN": 3.73, "PBEsol": 3.56}, {"member": "v_N, S = 1/2", "note": "never the lowest charge", "HSE06": -61.0, "DD-PBE0": -62.2, "r²SCAN": -65.4, "PBEsol": -55.4}], "agreement": {"margin": 1.0, "all methods": {"on_each_member's_sign": {"agree": 7, "disagree": 0}, "on_each_pair's_order": {"agree": 20, "disagree": 1}}, "DD-PBE0 against HSE06": {"on_each_member's_sign": {"agree": 7, "disagree": 0}, "on_each_pair's_order": {"agree": 20, "disagree": 0, "too_close_to_tell": 1}, "mean_difference": -0.223, "mean_absolute_difference_as_percent_of_the_mean_size": 0.7, "mean_absolute_difference_in_changes_between_members_as_percent_of_their_mean_size": 0.9}, "r²SCAN against HSE06": {"on_each_member's_sign": {"agree": 7, "disagree": 0}, "on_each_pair's_order": {"agree": 20, "disagree": 0, "too_close_to_tell": 1}, "mean_difference": -2.78, "mean_absolute_difference_as_percent_of_the_mean_size": 6.1, "mean_absolute_difference_in_changes_between_members_as_percent_of_their_mean_size": 5.3}, "PBEsol against HSE06": {"on_each_member's_sign": {"agree": 7, "disagree": 0}, "on_each_pair's_order": {"agree": 20, "disagree": 0, "too_close_to_tell": 1}, "mean_difference": 1.93, "mean_absolute_difference_as_percent_of_the_mean_size": 5.7, "mean_absolute_difference_in_changes_between_members_as_percent_of_their_mean_size": 6.4}}}, {"quantity": "the principal hyperfine coupling of ²⁹Si, for the shell and along the axis where it's largest in HSE06, in MHz", "methods_and_checks": ["These are calculated by DFT in VASP, in HSE06, a dielectric-dependent PBE0, r²SCAN and PBEsol, all at HSE06's static structure, with no spin–orbit coupling. Even in the hybrids, a small isotropic part can be off by tens of per cent or more for that reason, as each record's tests on radicals show. Each cell has one k-point. For the same spin density a coupling goes as 1/S. Against measured couplings, HSE06's median error in size was 7% for nuclei other than transition-metal guests' own, which passed our check, and 39% for those, which missed it: d³ and d⁵ ions were too small, and the d⁷ and d⁸ ions of Co, Ni and Cu too large."], "members": [{"member": "Al_Si, S = 1/2", "HSE06": 25.1, "DD-PBE0": 26.3, "r²SCAN": 22.2, "PBEsol": 14.2}, {"member": "B_Si, S = 1/2", "HSE06": 25.2, "DD-PBE0": 26.4, "r²SCAN": 22.8, "PBEsol": 14.9}, {"member": "C_N, S = 1/2", "HSE06": 47.0, "DD-PBE0": 48.8, "r²SCAN": 48.2, "PBEsol": 39.1}, {"member": "F_O, S = 1/2", "note": "never the lowest charge", "HSE06": -1499.0, "DD-PBE0": -1514.0, "r²SCAN": -1506.0, "PBEsol": -1419.0}, {"member": "H_i, S = 1/2", "note": "never the lowest charge", "HSE06": -2.26, "DD-PBE0": -2.26, "r²SCAN": -2.51, "PBEsol": -2.04}, {"member": "N_O, S = 1/2", "HSE06": 40.4, "DD-PBE0": 42.3, "r²SCAN": 40.6, "PBEsol": 30.9}, {"member": "v_N, S = 1/2", "note": "never the lowest charge", "HSE06": -433.0, "DD-PBE0": -438.0, "r²SCAN": -446.0, "PBEsol": -412.0}], "agreement": {"margin": 1.0, "all methods": {"on_each_member's_sign": {"agree": 7, "disagree": 0}, "on_each_pair's_order": {"agree": 20, "disagree": 0, "too_close_to_tell": 1}}, "DD-PBE0 against HSE06": {"on_each_member's_sign": {"agree": 7, "disagree": 0}, "on_each_pair's_order": {"agree": 20, "disagree": 0, "too_close_to_tell": 1}, "mean_difference": -1.99, "mean_absolute_difference_as_percent_of_the_mean_size": 1.3, "mean_absolute_difference_in_changes_between_members_as_percent_of_their_mean_size": 1.2}, "r²SCAN against HSE06": {"on_each_member's_sign": {"agree": 7, "disagree": 0}, "on_each_pair's_order": {"agree": 20, "disagree": 0, "too_close_to_tell": 1}, "mean_difference": -3.45, "mean_absolute_difference_as_percent_of_the_mean_size": 1.3, "mean_absolute_difference_in_changes_between_members_as_percent_of_their_mean_size": 1.1}, "PBEsol against HSE06": {"on_each_member's_sign": {"agree": 7, "disagree": 0}, "on_each_pair's_order": {"agree": 20, "disagree": 0, "too_close_to_tell": 1}, "mean_difference": 8.95, "mean_absolute_difference_as_percent_of_the_mean_size": 6.7, "mean_absolute_difference_in_changes_between_members_as_percent_of_their_mean_size": 6.1}}}]}